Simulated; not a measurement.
{"series": "Adsorption of the chlorosilanes on Si(111), with one Cl on each top Si atom, beyond DFT", "what_changes": "the number of Cl", "about": "These values are gathered from the members' own records, and the series may have further members that aren't given here. A pair of members is compared in the methods that have both. The methods disagree on it if two put it in opposite orders, each by more than any stated margin, and it's otherwise too close to tell if one is within that margin. Signs are counted likewise. A percentage is null where the mean size is within the margin. Agreement between methods doesn't show that they're right.", "quantities": [{"quantity": "adsorption energy, in eV", "methods_and_checks": ["Plane-wave PAW DFT, with one adsorbate in a periodic slab's cell. A learned potential proposed the poses, r²SCAN+rVV10 relaxed the best, and the other functionals took its lowest structure, which they relaxed again on metals and left as it was elsewhere, so another form may be lower in them. Each value is for the lowest structure found in which the adsorbate stays whole, counted from the clean slab and the free adsorbate, and is negative for binding. A member that reacted in every start, or in effect in its lowest structure, is missing. Reactions weren't searched for and no barrier was calculated, so a member with no remark on a lower product may be only metastable too. Members can also differ in their cell, as each one's coverage shows, and unlike surfaces in their slab's thickness and in how fully they're ended. The methods beyond DFT are single points on r²SCAN+rVV10's structures. The RPA takes the whole slab and PBEsol's orbitals, and rSE adds renormalised single excitations. A CCSD(T)-corrected value is RPA+rSE's on the slab, or failing that r²SCAN+rVV10's, plus CCSD(T)'s difference from it on a capped cluster."], "members": [{"member": "SiH4", "note": "0.9 per nm²; no bond to the surface; in r²SCAN+rVV10 its class is unchecked against measurements; in CCSD(T) its class is unchecked against measurements", "CCSD(T)-corrected": -0.14, "RPA+rSE": -0.14, "RPA": -0.11, "r²SCAN+rVV10": -0.14, "rev-vdW-DF2": -0.14, "RPBE-D3": -0.14, "HSE06-D3": -0.18, "ωB97M-V": -0.16}, {"member": "SiCl4", "note": "0.9 per nm²; no bond to the surface; in r²SCAN+rVV10 its class is unchecked against measurements; in CCSD(T) its class is unchecked against measurements", "CCSD(T)-corrected": -0.31, "RPA+rSE": -0.3, "RPA": -0.25, "r²SCAN+rVV10": -0.3, "rev-vdW-DF2": -0.28, "RPBE-D3": -0.27, "HSE06-D3": -0.37, "ωB97M-V": -0.35}], "agreement": {"margin": 0.05, "all methods": {"on_each_member's_sign": {"agree": 2, "disagree": 0}, "on_each_pair's_order": {"agree": 1, "disagree": 0}}, "RPA+rSE against CCSD(T)-corrected": {"on_each_member's_sign": {"agree": 2, "disagree": 0}, "on_each_pair's_order": {"agree": 1, "disagree": 0}, "mean_difference": 0.005, "mean_absolute_difference_as_percent_of_the_mean_size": 2.2, "mean_absolute_difference_in_changes_between_members_as_percent_of_their_mean_size": 5.9}, "RPA against CCSD(T)-corrected": {"on_each_member's_sign": {"agree": 2, "disagree": 0}, "on_each_pair's_order": {"agree": 1, "disagree": 0}, "mean_difference": 0.045, "mean_absolute_difference_as_percent_of_the_mean_size": 20.0, "mean_absolute_difference_in_changes_between_members_as_percent_of_their_mean_size": 17.6}, "r²SCAN+rVV10 against CCSD(T)-corrected": {"on_each_member's_sign": {"agree": 2, "disagree": 0}, "on_each_pair's_order": {"agree": 1, "disagree": 0}, "mean_difference": 0.005, "mean_absolute_difference_as_percent_of_the_mean_size": 2.2, "mean_absolute_difference_in_changes_between_members_as_percent_of_their_mean_size": 5.9}, "rev-vdW-DF2 against CCSD(T)-corrected": {"on_each_member's_sign": {"agree": 2, "disagree": 0}, "on_each_pair's_order": {"agree": 1, "disagree": 0}, "mean_difference": 0.015, "mean_absolute_difference_as_percent_of_the_mean_size": 6.7, "mean_absolute_difference_in_changes_between_members_as_percent_of_their_mean_size": 17.6}, "RPBE-D3 against CCSD(T)-corrected": {"on_each_member's_sign": {"agree": 2, "disagree": 0}, "on_each_pair's_order": {"agree": 1, "disagree": 0}, "mean_difference": 0.02, "mean_absolute_difference_as_percent_of_the_mean_size": 8.9, "mean_absolute_difference_in_changes_between_members_as_percent_of_their_mean_size": 23.5}, "HSE06-D3 against CCSD(T)-corrected": {"on_each_member's_sign": {"agree": 2, "disagree": 0}, "on_each_pair's_order": {"agree": 1, "disagree": 0}, "mean_difference": -0.05, "mean_absolute_difference_as_percent_of_the_mean_size": 22.2, "mean_absolute_difference_in_changes_between_members_as_percent_of_their_mean_size": 11.8}, "ωB97M-V against CCSD(T)-corrected": {"on_each_member's_sign": {"agree": 2, "disagree": 0}, "on_each_pair's_order": {"agree": 1, "disagree": 0}, "mean_difference": -0.03, "mean_absolute_difference_as_percent_of_the_mean_size": 13.3, "mean_absolute_difference_in_changes_between_members_as_percent_of_their_mean_size": 11.8}}}]}